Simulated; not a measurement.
{"material": "P-3m1 ZrS₂(0001) on R-3c IrF₃(0001)", "family": "junctions of semiconductors and insulators", "design": {"substrate": "IrF3", "film": "ZrS2", "fit": 1}, "method": "One abrupt interface between two stoichiometric slabs in vacuum, at 0 K, with the film strained to the substrate. Each crystal was relaxed beforehand in r²SCAN+rVV10 in VASP. The learned potential PET-MAD ranked its faces and endings, and with D3 chose the arrangement, and but for a ferromagnet set the film's thinning and inner displacements and each slab's far face, which DFT holds as they are. r²SCAN+rVV10 in our DFT code (PAW, 480 eV, dipole correction) relaxed up to 6 Å on each side of the interface, and the same atoms of each slab alone, for up to three pairs of endings. The values are those of the pair with the highest work of separation less what its two cuts cost in the potential. Band edges are those of the unstrained bulk crystals in HSE06, plus any spin–orbit shift from r²SCAN in VASP, lined up by the atoms' potentials in each slab's middle, and followed to the interface along any field there.", "check_against_measurements": {"summary": "The valence offsets were compared with published measurements on 103 pairs, whatever face was measured, and the conduction offsets on 40, many of them derived from measured gaps. They were 0.91 and 0.93 eV off (root mean square). Half of the valence offsets were within 0.38 eV, but 19 missed by over 1 eV, and the worst by 3.9 eV. Sorted afterwards, those with a face that is said to be made neutral by a partly filled plane, or with a warning of a field, did no better than predicting no change, and those with a gap of over 6 eV were about 1.2 eV off. The work and the dipole are unchecked. About a fifth of the library was added after this comparison: most of its magnets, ordered alloys and semimetals, every crystal of over 24 atoms, and those with Pr, Nd or a noble gas.", "properties": {"valence offset": {"bar": "missed, with a mean error in a change of 0.92 eV, against a bar of 0.35 and 1.76 for predicting no change", "least_change_taken_as_resolved": "0.95 eV"}, "conduction offset": {"bar": "missed, with a mean error in a change of 0.70 eV, against a bar of 0.35 and 1.42 for predicting no change", "least_change_taken_as_resolved": "0.95 eV"}}}, "known_limit": "Our DFT code often warns that a k-mesh, which is shifted off Γ, lacks the crystal's symmetry. For 107 bulk crystals with that warning, the HSE06 gaps were within 0.1 eV of VASP's. Its effect on the slabs is untested.", "warnings": ["Nothing tests whether the two crystals would react, or whether this interface could be grown. Other faces, endings or oxygen contents can give very different values."], "caution": "Some of these results are doubtful; see the notes after them.", "substrate": {"formula": "IrF3", "space_group": "R-3c", "lattice_lengths_A": [4.888, 4.888, 13.604], "face": "(0001)", "cells_in_the_ending": 2, "outer_planes_before_relaxing": "Ir, F₆ at 1.1 Å, Ir₂ at 2.3 Å", "hse06_gap_eV": 3.23, "spin_orbit_coupling_included": true, "bare_ionisation_energy_eV": 7.76, "bare_electron_affinity_eV": 4.53}, "film": {"formula": "ZrS2", "space_group": "P-3m1", "lattice_lengths_A": [3.678, 3.678, 5.856], "face": "(0001)", "cells_in_the_ending": 1, "outer_planes_before_relaxing": "S, Zr at 1.4 Å, S at 2.9 Å", "hse06_gap_eV": 1.67, "spin_orbit_coupling_included": true, "bare_ionisation_energy_eV": 6.88, "bare_electron_affinity_eV": 5.2}, "fit": "7 cells of ZrS₂(0001) on 4 of IrF₃(0001), with [1-540] along [2-1-10], in 82.8 Å² and 212 atoms; the film is strained by +0.5% and +0.5% in the plane and −0.1% along its normal", "values": {"valence_offset_eV": -0.37, "conduction_offset_eV": -1.93, "work_of_separation_J_per_m2": 0.93, "shortest_distance_across_A": 2.27, "interface_dipole_eV": -1.25, "alignment": "staggered (type II), with the lower conduction edge in ZrS₂ and the higher valence edge in IrF₃"}, "standard_errors": {}, "definitions": {"valence_offset_eV": "The film's valence edge less the substrate's.", "conduction_offset_eV": "The film's conduction edge less the substrate's.", "work_of_separation_J_per_m2": "The energy to part the interface into two relaxed slabs, with the film still strained.", "shortest_distance_across_A": "The shortest distance between an atom of the substrate and one of the film.", "interface_dipole_eV": "How far joining raises the film's levels against the substrate's, from where a common vacuum level puts them."}, "search": ["the learned potential PET-MAD, with D3's dispersion, relaxed 64 placings of 2 pairs of endings, and has a work of separation of 0.98 J/m² for this one", "IrF₃(0001) is made neutral by a partly filled outer plane, and ends, before relaxing and in 2 cells of its face, in Ir, F₆ at 1.1 Å, Ir₂ at 2.3 Å", "ZrS₂ ends, before relaxing and in one cell of its face, in S, Zr at 1.4 Å, S at 2.9 Å"], "other_endings": [], "bonding": "shortest distance across 2.27 Å (S–Ir, the film's atom first); contacts within 1.17 times their covalent radii and 0.7 Å of both atoms' shortest: S–Ir 6.0 per nm² at 2.27–2.37 Å, Zr–Ir 2.4 per nm² at 2.69–2.91 Å", "structure": {"cell_A": [[4.888, 8.467, 0.0], [-9.776, 0.0, 0.0], [0.0, 0.0, 53.76]], "symbols": "Ir F F F F F F Ir Ir F F F F F F Ir Ir F F F F F F Ir Ir F F F F F F Ir Ir F F F F F F Ir Ir F F F F F F Ir Ir F F F F F F Ir Ir F F F F F F Ir Ir F F F F F F Ir Ir F F F F F F Ir Ir F F F F F F Ir Ir F F F F F F Ir Ir F F F F F F Ir Ir F F F F F F Ir Ir F F F F F F Ir Ir F F F F F F Ir S Zr S S Zr S S Zr S S Zr S S Zr S S Zr S S Zr S S Zr S S Zr S S Zr S S Zr S S Zr S S Zr S S Zr S S Zr S S Zr S S Zr S S Zr S S Zr S S Zr S S Zr S S Zr S S Zr S S Zr S S Zr S S Zr S S Zr S S Zr S", "substrate_atoms": 128, "positions_from_the_learned_potential_A": [[-0.13, 4.93, 7.48], [-3.91, 1.35, 7.84], [-3.37, 3.82, 7.6], [-1.0, 3.09, 7.24], [-1.85, 5.85, 7.32], [3.09, 8.4, 7.66], [-4.17, 6.73, 7.66], [0.24, 2.78, 8.79], [-2.51, 7.05, 8.76], [-0.73, 4.16, 10.09], [-0.78, 1.48, 9.92], [-3.2, 2.68, 10.13], [1.69, 8.41, 10.05], [-3.28, 5.57, 9.97], [-0.83, 7.1, 9.89], [-2.42, 4.21, 11.17], [-0.0, 0.01, 11.12], [-1.65, 8.42, 12.3], [-1.58, 2.82, 12.3], [-4.1, 1.45, 12.3], [-4.1, 4.19, 12.3], [-4.02, 7.06, 12.3], [-1.65, 5.69, 12.3], [-2.44, 1.41, 13.43], [-0.0, 5.64, 13.43], [-3.23, 2.87, 14.56], [-3.31, 0.0, 14.56], [-0.79, 1.37, 14.56], [-0.79, 7.1, 14.56], [-0.87, 4.23, 14.56], [-3.23, 5.6, 14.56], [-0.0, 2.82, 15.7], [-2.44, 7.06, 15.7], [-4.1, 7.01, 16.83], [-4.02, 1.41, 16.83], [-1.65, 0.04, 16.83], [-1.65, 2.78, 16.83], [-1.58, 5.64, 16.83], [-4.1, 4.28, 16.83], [-0.0, 0.0, 17.96], [-2.44, 4.23, 17.96], [-0.82, 1.43, 19.11], [-0.87, 7.09, 19.13], [-3.23, 8.44, 19.11], [-3.25, 5.68, 19.1], [-3.3, 2.83, 19.12], [-0.78, 4.23, 19.09], [-2.47, 1.41, 20.27], [0.02, 5.68, 20.24], [-1.63, 5.66, 21.37], [3.27, 8.46, 21.42], [-4.06, 7.07, 21.39], [-4.1, 1.47, 21.45], [-4.08, 4.24, 21.43], [-1.64, 2.9, 21.3], [-2.45, 7.03, 22.63], [-0.0, 2.83, 22.42], [1.67, 8.41, 23.65], [-3.2, 5.61, 23.69], [-0.99, 7.01, 23.85], [-0.77, 4.35, 23.42], [-0.83, 1.56, 23.56], [-3.17, 2.93, 23.67], [-1.94, 4.01, 25.04], [-5.02, 4.93, 7.48], [-8.8, 1.35, 7.84], [1.52, 3.82, 7.6], [-5.89, 3.09, 7.24], [3.04, 5.85, 7.32], [-1.79, 8.4, 7.66], [0.72, 6.73, 7.66], [-4.64, 2.78, 8.79], [2.38, 7.05, 8.76], [-5.62, 4.16, 10.09], [-5.67, 1.48, 9.92], [-8.08, 2.68, 10.13], [-3.2, 8.41, 10.05], [1.61, 5.57, 9.97], [4.06, 7.1, 9.89], [-7.31, 4.21, 11.17], [-4.89, 0.01, 11.12], [3.23, 8.42, 12.3], [-6.47, 2.82, 12.3], [0.79, 1.45, 12.3], [0.79, 4.19, 12.3], [0.87, 7.06, 12.3], [3.23, 5.69, 12.3], [-7.33, 1.41, 13.43], [-4.89, 5.64, 13.43], [1.65, 2.87, 14.56], [-8.2, 0.0, 14.56], [-5.68, 1.37, 14.56], [4.1, 7.1, 14.56], [-5.75, 4.23, 14.56], [1.65, 5.6, 14.56], [-4.89, 2.82, 15.7], [2.44, 7.06, 15.7], [0.79, 7.01, 16.83], [-8.91, 1.41, 16.83], [-6.54, 0.04, 16.83], [-6.54, 2.78, 16.83], [-6.47, 5.64, 16.83], [0.79, 4.28, 16.83], [-4.89, 0.0, 17.96], [2.44, 4.23, 17.96], [-5.66, 1.43, 19.14], [4.04, 7.06, 19.13], [1.62, 8.41, 19.15], [1.67, 5.69, 19.1], [-8.15, 2.79, 19.11], [-5.71, 4.19, 19.14], [-7.31, 1.39, 20.3], [-4.89, 5.64, 20.28], [-6.49, 5.6, 21.47], [-6.5, 0.02, 21.51], [0.81, 7.09, 21.41], [-8.98, 1.32, 21.39], [0.92, 4.26, 21.31], [-6.56, 2.79, 21.53], [2.46, 7.07, 22.6], [-4.9, 2.84, 22.68], [-3.27, 8.32, 23.73], [1.61, 5.7, 23.79], [3.95, 7.06, 23.76], [-5.8, 4.12, 23.95], [-5.56, 1.52, 23.86], [1.53, 2.79, 23.66], [2.16, 4.16, 25.05], [0.51, 2.53, 46.52], [1.91, 4.14, 45.09], [-7.17, 2.13, 43.66], [0.51, 2.52, 40.74], [1.91, 4.13, 39.31], [-7.17, 2.12, 37.87], [0.51, 2.52, 34.89], [1.91, 4.13, 33.46], [-7.17, 2.12, 32.02], [0.45, 2.51, 29.15], [2.0, 4.13, 27.96], [-7.15, 2.24, 26.28], [-2.98, 1.32, 46.52], [-1.59, 2.93, 45.09], [-0.88, 0.92, 43.66], [-2.98, 1.31, 40.74], [-1.58, 2.92, 39.31], [-0.89, 0.91, 37.87], [-2.98, 1.31, 34.89], [-1.58, 2.92, 33.46], [-0.89, 0.91, 32.02], [-2.97, 1.34, 29.07], [-1.55, 2.89, 27.5], [-0.89, 0.81, 26.21], [-5.08, 7.37, 46.52], [-8.57, 0.51, 45.09], [-2.98, 6.96, 43.66], [-5.08, 7.36, 40.74], [-8.57, 0.51, 39.31], [-2.98, 6.95, 37.87], [-5.08, 7.36, 34.89], [-8.57, 0.51, 33.46], [-2.98, 6.95, 32.02], [-5.14, 7.4, 29.12], [-8.67, 0.54, 27.69], [-3.19, 7.04, 26.21], [-6.48, 0.11, 46.52], [-5.08, 1.72, 45.09], [0.51, 8.17, 43.66], [-6.48, 0.1, 40.74], [-5.08, 1.71, 39.31], [0.51, 8.16, 37.87], [-6.48, 0.1, 34.89], [-5.08, 1.71, 33.46], [0.51, 8.16, 32.02], [-6.46, 0.04, 28.91], [-5.03, 1.65, 27.67], [0.55, 8.25, 26.13], [1.21, 6.16, 46.52], [2.6, 7.76, 45.09], [3.31, 5.76, 43.66], [1.21, 6.15, 40.74], [2.6, 7.76, 39.31], [3.3, 5.74, 37.87], [1.21, 6.15, 34.89], [2.6, 7.76, 33.46], [3.3, 5.74, 32.02], [1.03, 6.2, 28.99], [2.52, 7.79, 27.66], [-6.48, 5.7, 26.35], [-5.78, 3.74, 46.52], [-4.38, 5.35, 45.09], [-3.68, 3.34, 43.66], [-5.78, 3.73, 40.74], [-4.38, 5.34, 39.31], [-3.68, 3.33, 37.87], [-5.78, 3.73, 34.89], [-4.38, 5.34, 33.46], [-3.68, 3.33, 32.02], [-5.67, 3.7, 29.19], [-4.28, 5.41, 27.81], [-3.73, 3.43, 26.3], [-2.29, 4.95, 46.52], [-0.89, 6.56, 45.09], [-0.19, 4.55, 43.66], [-2.29, 4.94, 40.74], [-0.89, 6.55, 39.31], [-0.19, 4.54, 37.87], [-2.29, 4.94, 34.89], [-0.89, 6.55, 33.46], [-0.19, 4.54, 32.02], [-2.11, 5.0, 28.94], [-0.97, 6.56, 27.2], [0.03, 4.45, 26.07]], "relaxed_positions_A": [[-0.13, 4.93, 7.48], [-3.91, 1.35, 7.84], [-3.37, 3.82, 7.6], [-1.0, 3.09, 7.24], [-1.85, 5.85, 7.32], [3.09, 8.4, 7.66], [-4.17, 6.73, 7.66], [0.24, 2.78, 8.79], [-2.51, 7.05, 8.76], [-0.73, 4.16, 10.09], [-0.78, 1.48, 9.92], [-3.2, 2.68, 10.13], [1.69, 8.41, 10.05], [-3.28, 5.57, 9.97], [-0.83, 7.1, 9.89], [-2.42, 4.21, 11.17], [-0.0, 0.01, 11.12], [-1.65, 8.42, 12.3], [-1.58, 2.82, 12.3], [-4.1, 1.45, 12.3], [-4.1, 4.19, 12.3], [-4.02, 7.06, 12.3], [-1.65, 5.69, 12.3], [-2.44, 1.41, 13.43], [0.0, 5.64, 13.43], [-3.23, 2.87, 14.56], [-3.31, 0.0, 14.56], [-0.79, 1.37, 14.56], [-0.79, 7.1, 14.56], [-0.87, 4.23, 14.56], [-3.23, 5.6, 14.56], [0.0, 2.82, 15.7], [-2.44, 7.06, 15.7], [-4.1, 7.01, 16.83], [-4.02, 1.41, 16.83], [-1.65, 0.04, 16.83], [-1.65, 2.78, 16.83], [-1.58, 5.64, 16.83], [-4.1, 4.28, 16.83], [0.0, 0.0, 17.96], [-2.44, 4.23, 17.96], [-0.83, 1.44, 19.09], [-0.88, 7.08, 19.11], [-3.22, 8.44, 19.08], [-3.25, 5.69, 19.09], [-3.31, 2.83, 19.1], [-0.78, 4.22, 19.08], [-2.47, 1.41, 20.25], [0.02, 5.67, 20.22], [-1.63, 5.66, 21.35], [3.28, 8.45, 21.38], [-4.03, 7.08, 21.34], [-4.1, 1.47, 21.42], [-4.07, 4.22, 21.38], [-1.64, 2.9, 21.28], [-2.45, 7.03, 22.6], [-0.0, 2.83, 22.4], [1.66, 8.39, 23.6], [-3.21, 5.6, 23.66], [-0.97, 6.98, 23.81], [-0.79, 4.32, 23.41], [-0.82, 1.54, 23.53], [-3.17, 2.95, 23.63], [-1.95, 3.99, 25.02], [-5.02, 4.93, 7.48], [-8.8, 1.35, 7.84], [1.52, 3.82, 7.6], [-5.89, 3.09, 7.24], [3.04, 5.85, 7.32], [-1.79, 8.4, 7.66], [0.72, 6.73, 7.66], [-4.64, 2.78, 8.79], [2.38, 7.05, 8.76], [-5.62, 4.16, 10.09], [-5.67, 1.48, 9.92], [-8.08, 2.68, 10.13], [-3.2, 8.41, 10.05], [1.61, 5.57, 9.97], [4.06, 7.1, 9.89], [-7.31, 4.21, 11.17], [-4.89, 0.01, 11.12], [3.23, 8.42, 12.3], [-6.47, 2.82, 12.3], [0.79, 1.45, 12.3], [0.79, 4.19, 12.3], [0.87, 7.06, 12.3], [3.23, 5.69, 12.3], [-7.33, 1.41, 13.43], [-4.89, 5.64, 13.43], [1.65, 2.87, 14.56], [-8.2, 0.0, 14.56], [-5.68, 1.37, 14.56], [4.1, 7.1, 14.56], [-5.75, 4.23, 14.56], [1.65, 5.6, 14.56], [-4.89, 2.82, 15.7], [2.44, 7.06, 15.7], [0.79, 7.01, 16.83], [-8.91, 1.41, 16.83], [-6.54, 0.04, 16.83], [-6.54, 2.78, 16.83], [-6.47, 5.64, 16.83], [0.79, 4.28, 16.83], [-4.89, 0.0, 17.96], [2.44, 4.23, 17.96], [-5.66, 1.44, 19.13], [4.04, 7.05, 19.1], [1.63, 8.41, 19.12], [1.67, 5.7, 19.09], [-8.16, 2.79, 19.1], [-5.7, 4.19, 19.13], [-7.31, 1.39, 20.27], [-4.88, 5.64, 20.25], [-6.48, 5.58, 21.44], [-6.49, 0.0, 21.46], [0.85, 7.1, 21.34], [-8.99, 1.32, 21.35], [0.93, 4.26, 21.27], [-6.55, 2.79, 21.5], [2.48, 7.05, 22.56], [-4.9, 2.85, 22.65], [-3.27, 8.32, 23.69], [1.6, 5.65, 23.69], [3.99, 7.02, 23.68], [-5.83, 4.15, 23.88], [-5.57, 1.53, 23.84], [1.57, 2.8, 23.6], [2.15, 4.15, 25.0], [0.49, 2.54, 46.55], [1.88, 4.15, 45.12], [-7.19, 2.14, 43.69], [0.49, 2.54, 40.77], [1.88, 4.15, 39.33], [-7.19, 2.13, 37.9], [0.49, 2.54, 34.92], [1.88, 4.15, 33.48], [-7.19, 2.13, 32.05], [0.43, 2.54, 29.11], [1.96, 4.15, 27.9], [-7.18, 2.22, 26.23], [-3.01, 1.33, 46.55], [-1.61, 2.94, 45.12], [-0.91, 0.93, 43.69], [-3.01, 1.33, 40.77], [-1.61, 2.94, 39.33], [-0.91, 0.92, 37.9], [-3.01, 1.33, 34.92], [-1.61, 2.94, 33.48], [-0.91, 0.92, 32.05], [-2.99, 1.37, 29.03], [-1.58, 2.89, 27.44], [-0.89, 0.81, 26.18], [-5.1, 7.38, 46.55], [-8.59, 0.52, 45.12], [-3.0, 6.98, 43.69], [-5.1, 7.37, 40.77], [-8.59, 0.52, 39.33], [-3.0, 6.97, 37.9], [-5.1, 7.37, 34.92], [-8.59, 0.52, 33.48], [-3.0, 6.97, 32.05], [-5.17, 7.42, 29.14], [-8.68, 0.55, 27.67], [-3.22, 7.03, 26.21], [-6.5, 0.12, 46.55], [-5.1, 1.73, 45.12], [0.49, 8.19, 43.69], [-6.5, 0.12, 40.77], [-5.1, 1.73, 39.33], [0.49, 8.18, 37.9], [-6.5, 0.12, 34.92], [-5.1, 1.73, 33.48], [0.49, 8.18, 32.05], [-6.46, 0.05, 28.89], [-5.06, 1.66, 27.62], [0.54, 8.24, 26.11], [1.18, 6.17, 46.55], [2.58, 7.78, 45.12], [3.28, 5.77, 43.69], [1.18, 6.16, 40.77], [2.58, 7.78, 39.33], [3.28, 5.76, 37.9], [1.18, 6.16, 34.92], [2.58, 7.78, 33.48], [3.28, 5.76, 32.05], [1.04, 6.2, 29.0], [2.51, 7.8, 27.65], [-6.49, 5.72, 26.29], [-5.8, 3.75, 46.55], [-4.4, 5.36, 45.12], [-3.7, 3.35, 43.69], [-5.8, 3.74, 40.77], [-4.4, 5.36, 39.33], [-3.7, 3.34, 37.9], [-5.8, 3.74, 34.92], [-4.4, 5.36, 33.48], [-3.7, 3.34, 32.05], [-5.73, 3.7, 29.17], [-4.33, 5.43, 27.84], [-3.78, 3.47, 26.26], [-2.31, 4.96, 46.55], [-0.91, 6.57, 45.12], [-0.21, 4.56, 43.69], [-2.31, 4.95, 40.77], [-0.91, 6.57, 39.33], [-0.21, 4.55, 37.9], [-2.31, 4.95, 34.92], [-0.91, 6.57, 33.48], [-0.21, 4.55, 32.05], [-2.14, 4.99, 28.93], [-0.98, 6.56, 27.21], [0.04, 4.49, 26.02]], "largest_force_eV_per_A": 0.058}, "notes_on_the_results": {"warnings": ["Alone, the slab of IrF₃ has states deep in its gap, as a face that isn't fully reconstructed does. Its bare levels, the dipole and the work may therefore be far from a real surface's.", "The joined cell has next to no gap in r²SCAN, so the offsets depend on how the states there are filled."]}, "run_times": ["structure search with the learned potential PET-MAD and D3 (212 atoms): 800 s on 16 vCPUs (Intel Xeon).", "r²SCAN+rVV10 potentials and edges of a bulk crystal in our DFT code, 2 runs (3 to 8 atoms): 5 to 11 s each on 16 vCPUs (AMD EPYC, Intel Xeon).", "HSE06 band edges of a bulk crystal in our DFT code, 2 runs (3 to 8 atoms): 8 to 9 s each on 16 vCPUs (AMD EPYC).", "r²SCAN+rVV10 relaxation of a slab in our DFT code, 3 runs (84 to 212 atoms): 57 to 486 s each on 16 vCPUs (AMD EPYC).", "r²SCAN+rVV10 single point of a slab in our DFT code (212 atoms): 450 s on 60 vCPUs (AMD EPYC).", "r²SCAN+rVV10 single point of a slab in our DFT code, 2 runs (84 to 128 atoms): 80 to 238 s each on 16 vCPUs (AMD EPYC, Intel Xeon)."]}